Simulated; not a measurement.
{"series": "Adsorption of trimethylsilyl compounds, Me3SiX, on bare bixbyite In₂O₃(111)", "what_changes": "the group X", "about": "These values are gathered from the members' own records, and the series may have further members that aren't given here. A pair of members is compared in the methods that have both. The methods disagree on it if two put it in opposite orders, each by more than any stated margin, and it's otherwise too close to tell if one is within that margin. Signs are counted likewise. A percentage is null where the mean size is within the margin. Agreement between methods doesn't show that they're right.", "quantities": [{"quantity": "adsorption energy, in eV", "methods_and_checks": ["Plane-wave PAW DFT, with one adsorbate in a periodic slab's cell. A learned potential proposed the poses, r²SCAN+rVV10 relaxed the best, and the other functionals took its lowest structure, which they relaxed again on metals and left as it was elsewhere, so another form may be lower in them. Each value is for the lowest structure found in which the adsorbate stays whole, counted from the clean slab and the free adsorbate, and is negative for binding. A member that reacted in every start, or in effect in its lowest structure, is missing. Reactions weren't searched for and no barrier was calculated, so a member with no remark on a lower product may be only metastable too. Members can also differ in their cell, as each one's coverage shows, and unlike surfaces in their slab's thickness and in how fully they're ended."], "members": [{"member": "SiHMe3", "note": "0.6 per nm²; H partly bonded to the surface's In at 2.31 Å; the search also met a lower product of a reaction, at -3.24 eV in r²SCAN+rVV10; that product may have a partly filled band, so its energy may depend more than usual on the coverage; its class is unchecked against measurements; its own record has a doubt", "r²SCAN+rVV10": -0.83, "rev-vdW-DF2": -0.68, "RPBE-D3": -0.7, "HSE06-D3": -0.93, "ωB97M-V": -0.84}, {"member": "SiMe4", "note": "0.6 per nm²; no bond to the surface; its class is unchecked against measurements; its own record has a doubt", "r²SCAN+rVV10": -0.73, "rev-vdW-DF2": -0.54, "RPBE-D3": -0.61, "HSE06-D3": -0.81, "ωB97M-V": -0.75}, {"member": "SiMe3Cl", "note": "0.6 per nm²; Cl partly bonded to the surface's In at 2.94 Å; the search also met a lower product of a reaction, at -2.99 eV in r²SCAN+rVV10; its class is unchecked against measurements", "r²SCAN+rVV10": -1.0, "rev-vdW-DF2": -0.84, "RPBE-D3": -0.83, "HSE06-D3": -1.06, "ωB97M-V": -1.04}, {"member": "SiMe3(NMe2)", "note": "0.6 per nm²; N bonded to the surface's In at 2.44 Å; its class is unchecked against measurements", "r²SCAN+rVV10": -1.44, "rev-vdW-DF2": -1.11, "RPBE-D3": -1.06, "HSE06-D3": -1.46, "ωB97M-V": -1.5}, {"member": "SiMe3(NHSiMe3)", "note": "0.6 per nm²; hydrogen-bonded; the search also met a lower product of a reaction, at -2.12 eV in r²SCAN+rVV10; that product may have a partly filled band, so its energy may depend more than usual on the coverage; its class is unchecked against measurements; its own record has a doubt", "r²SCAN+rVV10": -1.39, "rev-vdW-DF2": -1.02, "RPBE-D3": -1.04, "HSE06-D3": -1.52, "ωB97M-V": -1.44}], "agreement": {"margin": 0.05, "all methods": {"on_each_member's_sign": {"agree": 5, "disagree": 0}, "on_each_pair's_order": {"agree": 9, "disagree": 1}}, "rev-vdW-DF2 against r²SCAN+rVV10": {"on_each_member's_sign": {"agree": 5, "disagree": 0}, "on_each_pair's_order": {"agree": 9, "disagree": 0, "too_close_to_tell": 1}, "mean_difference": 0.24, "mean_absolute_difference_as_percent_of_the_mean_size": 22.3, "mean_absolute_difference_in_changes_between_members_as_percent_of_their_mean_size": 30.8}, "RPBE-D3 against r²SCAN+rVV10": {"on_each_member's_sign": {"agree": 5, "disagree": 0}, "on_each_pair's_order": {"agree": 9, "disagree": 0, "too_close_to_tell": 1}, "mean_difference": 0.23, "mean_absolute_difference_as_percent_of_the_mean_size": 21.3, "mean_absolute_difference_in_changes_between_members_as_percent_of_their_mean_size": 37.4}, "HSE06-D3 against r²SCAN+rVV10": {"on_each_member's_sign": {"agree": 5, "disagree": 0}, "on_each_pair's_order": {"agree": 9, "disagree": 0, "too_close_to_tell": 1}, "mean_difference": -0.078, "mean_absolute_difference_as_percent_of_the_mean_size": 7.2, "mean_absolute_difference_in_changes_between_members_as_percent_of_their_mean_size": 13.1}, "ωB97M-V against r²SCAN+rVV10": {"on_each_member's_sign": {"agree": 5, "disagree": 0}, "on_each_pair's_order": {"agree": 9, "disagree": 0, "too_close_to_tell": 1}, "mean_difference": -0.036, "mean_absolute_difference_as_percent_of_the_mean_size": 3.3, "mean_absolute_difference_in_changes_between_members_as_percent_of_their_mean_size": 6.6}}}]}